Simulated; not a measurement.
{"formula": "Fe6AlSi5", "space_group": "Immm", "property": "Bader charges", "method": {"name": "r²SCAN, with Bader's analysis of the density", "program": "our DFT code", "known_error": "In our tests on over 100 crystals, our DFT code's and VASP's mean charges of an element differed by 0.01 e in the median, and by about 0.3 e at most, in perchlorates, where our DFT code's match a calculation with all the electrons."}, "notes": ["Sites are numbered by element in the order of the structure's list, and are given only where an element's atoms differ by 0.05 e or more.", "A Bader charge is not an oxidation state: in a salt it's usually smaller, and in an alloy it also counts how the atoms share the space.", "Our own script averages the atoms' charges, and gives any maximum of the density on a bond between two like atoms of a non-metal or metalloid to those atoms.", "Electrons between the atoms, as in an electride, count as an atom's unless the density has a maximum there."], "structure": {"cell": {"a": 3.873, "b": 5.481, "c": 11.617}, "sites": [["Fe", "4g", 0, 0.2584, 0], ["Fe", "8l", 0, 0.2457, 0.3302], ["Al", "2b", 0, 0.5, 0.5], ["Si", "2c", 0.5, 0.5, 0], ["Si", "4i", 0, 0, 0.1636], ["Si", "4j", 0.5, 0, 0.3326]], "relaxed_in": "r²SCAN", "starting_structure": "a guess, made by putting other elements into another crystal's structure, and relaxing or resizing it with learned potentials"}, "values": {"mean_charges_e": {"Fe": -0.73, "Al": 2.28, "Si": 0.42}, "charges_of_unlike_sites_e": {"Fe1": -0.87, "Fe2": -0.67, "Si1": 0.39, "Si2": 0.32, "Si3": 0.54}, "mean_basin_volumes_Å3": {"Fe": 11.6, "Al": 3.8, "Si": 10.0}}, "ground_state": {"method": "r²SCAN", "program": "our DFT code", "energy_above_hull_meV_per_atom": 0, "magnetic_order": "none"}, "run_times": {"this_property": ["Our DFT code, r²SCAN single point with Bader charges (12 atoms, 960 k-points): 15 s on 16 vCPUs (AMD EPYC)."]}}